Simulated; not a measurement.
{"formula": "Rh2RuO6", "space_group": "P4_2/mnm", "property": "Bader charges", "method": {"name": "r²SCAN, with Bader's analysis of the density", "program": "our DFT code", "known_error": "In our tests on over 100 crystals, our DFT code's and VASP's mean charges of an element differed by 0.01 e in the median, and by about 0.3 e at most, in perchlorates, where our DFT code's match a calculation with all the electrons."}, "notes": ["A Bader charge is not an oxidation state: in a salt it's usually smaller, and in an alloy it also counts how the atoms share the space.", "Our own script averages the atoms' charges, and gives any maximum of the density on a bond between two like atoms of a non-metal or metalloid to those atoms.", "Electrons between the atoms, as in an electride, count as an atom's unless the density has a maximum there.", "The remaining notes are on the crystal's structure and ground state.", "Without a U, r²SCAN can turn an insulating oxide or halide with moments into a metal.", "r²SCAN can give a metal moments that are too large, or that the real one lacks, and can choose the wrong order."], "caution": "The crystal's structure or ground state is in some doubt; see the notes after the results.", "structure": {"cell": {"a": 4.487, "c": 9.278}, "sites": [["Rh", "4e", 0, 0, 0.333], ["Ru", "2a", 0, 0, 0], ["O", "4f", 0.3015, 0.3015, 0], ["O", "8j", 0.3088, 0.3088, 0.3352]], "relaxed_in": "r²SCAN", "starting_structure": "a guess, made by putting other elements into another crystal's structure, and relaxing or resizing it with learned potentials"}, "values": {"mean_charges_e": {"Rh": 1.64, "Ru": 2.0, "O": -0.88}, "mean_basin_volumes_Å3": {"Rh": 10.9, "Ru": 10.2, "O": 10.2}}, "ground_state": {"method": "r²SCAN", "program": "our DFT code", "energy_above_hull_meV_per_atom": 0, "magnetic_order": "ferrimagnetic", "kind_of_order_is_decided_in_this_method": false}, "notes_on_the_results": {"notes": ["The remaining notes are on the crystal's structure and ground state.", "The magnetic order is undecided, since the lowest states are too close to rank with confidence."]}, "run_times": {"this_property": ["Our DFT code, r²SCAN single point with Bader charges (18 atoms, 486 k-points, spin-polarised): 45 s on 16 vCPUs (AMD EPYC)."]}}